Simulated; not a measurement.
{"formula": "RaGeN2", "space_group": "Cmce", "property": "effective masses", "method": {"name": "r²SCAN without spin–orbit coupling or phonons, as the bare bands' conductivity masses, averaged over each edge's carriers at 300 K", "program": "The DFT code and BoltzTraP2 26.3.1", "known_error": "In our tests against HSE06 with spin–orbit coupling, r²SCAN's mean masses were 8% off for the electrons of 12 semiconductors and 13% off for the holes of nine, which were mostly too light."}, "notes": ["A carrier's mass is the harmonic mean over directions.", "The distance to the next band is the least at one k-point, among the states within 0.1 eV of the edge.", "Coordinates of k are in the reciprocal axes of the conventional cell.", "The remaining notes are on the crystal's structure and ground state.", "Nearly all the compounds of Ra from which the hull is built are copies of like elements' compounds, so a missing competing phase is likelier than usual.", "The gap in r²SCAN is typically 20 to 30% too narrow, by our tests."], "values": {"electron_mass_mₑ": 0.25, "electron_masses_by_direction_mₑ": {"along b": 0.21, "along a": 0.26, "along c": 0.31}, "electron_density_of_states_mass_mₑ": 0.25, "effective_density_of_conduction_states_at_300_K_per_cm3": 3.2e+18, "conduction_bottom_at": "Γ", "distance_to_the_next_conduction_band_eV": 1.17, "hole_mass_mₑ": 1.6, "hole_masses_by_direction_mₑ": {"along c": 1.0, "along a": 1.3, "along b": 7.1}, "hole_density_of_states_mass_mₑ": 4.1, "effective_density_of_valence_states_at_300_K_per_cm3": 2.1e+20, "valence_top_at": "near k = (0.3, 1, 0)", "distance_to_the_next_valence_band_eV": 0.0}, "structure": {"cell": {"a": 5.877, "b": 12.041, "c": 7.902}, "sites": [["Ra", "8f", 0, 0.1686, 0.0695], ["Ge", "8f", 0, 0.0525, 0.6444], ["N", "8e", 0.25, 0.3854, 0.25], ["N", "8f", 0, 0.1005, 0.4131]], "relaxed_in": "r²SCAN", "starting_structure": "a guess, made by putting other elements into another crystal's structure, with its cell estimated from like compounds, by learned potentials and a fit to DFT's volumes"}, "ground_state": {"method": "r²SCAN", "program": "dft", "energy_above_hull_meV_per_atom": 0, "magnetic_order": "none"}, "run_times": {"this_property": ["r²SCAN single point with band energies, 6 runs (16 atoms, 45 k-points): from 8 s (bands at 51 k-points) to 50 s (bands at 320 k-points) on 16 vCPUs, summing to 2.3 min.", "r²SCAN single point with band energies (16 atoms, 45 k-points, bands at 1 k-point): 20 s on 4 vCPUs (Intel Xeon).", "BoltzTraP2, band interpolation and Boltzmann transport (16 atoms, 8 bands, 625 irreducible k-points): 28 s on 4 vCPUs (AMD EPYC).", "Together these used 40 vCPU-minutes."]}}